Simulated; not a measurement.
{"formula": "FrGdHgS3", "space_group": "Cmcm", "property": "magnetic ground state among collinear orders", "method": {"name": "r²SCAN+rVV10", "program": "dft", "known_error": "On compounds whose moments are Gd's in our tests, it told rightly whether a magnet has a net moment or is an antiferromagnet in 74 of 88, and gave a net moment to 14 of the 68 antiferromagnets."}, "notes": ["The moments are spins alone, and a site's is that within a sphere whose radius is about 0.4 of its atom's shortest bond.", "The values with spin–orbit coupling rest on a further run, with no atom moved and the spins started along c. All the others leave it out.", "Nearly all the compounds of Fr from which the hull is built are copies of like elements' compounds, so a missing competing phase is likelier than usual.", "The gap in r²SCAN+rVV10 is typically 20 to 30% too narrow, by our tests."], "caution": "Some of these results are doubtful; see the notes after them.", "structure": {"cell": {"a": 4.153, "b": 15.654, "c": 10.74}, "sites": [["Fr", "4c", 0, 0.2632, 0.25], ["Gd", "4a", 0, 0, 0], ["Hg", "4c", 0, 0.5531, 0.25], ["S", "4c", 0, 0.9474, 0.25], ["S", "8f", 0, 0.3824, 0.5404]], "relaxed_in": "r²SCAN+rVV10", "starting_structure": "a guess, made by putting other elements into a structure that a learned potential had relaxed, and scaling its cell"}, "values": {"magnetic_order": "antiferromagnetic", "kind_of_order_is_decided_in_this_method": true, "net_moment_μB_per_formula_unit": 0.0, "site_moments_μB": {"Gd": [6.96, -6.96]}, "with_spin_orbit": {"sizes_of_spin_moments_μB": {"Gd": 6.93}}, "without_it_on_the_same_k_points": {"sizes_of_spin_moments_μB": {"Gd": 6.96}}, "list_of_orders": [{"order": "the ground state's order (spins opposed in all of the Gd–Gd pairs at 4.15 Å, all at 5.37 Å and half at 8.10 Å)", "energy_meV_per_magnetic_atom": -2.2}, {"order": "spins opposed in all of the Gd–Gd pairs at 4.15 Å, half at 5.37 Å and half at 8.10 Å", "energy_meV_per_magnetic_atom": -1.8}, {"order": "spins opposed in all of the Gd–Gd pairs at 4.15 Å, none at 5.37 Å and half at 8.10 Å", "energy_meV_per_magnetic_atom": -1.5}, {"order": "spins opposed in none of the Gd–Gd pairs at 4.15 Å, all at 5.37 Å and all at 8.10 Å", "energy_meV_per_magnetic_atom": -0.9}, {"order": "parallel spins", "energy_meV_per_magnetic_atom": 0}]}, "ground_state": {"method": "r²SCAN+rVV10", "program": "dft", "energy_above_hull_meV_per_atom": 0}, "notes_on_the_results": {"notes": ["By their coarse meshes of k-points, the list's energies can be several meV off.", "Spins are opposed in all of the Gd–Gd pairs at 4.15 Å and in all at 5.37 Å. The spins form alternating (112) layers, 3.2 Å apart. The pairs that S bridges at over 140° are Gd–S–Gd at 5.37 Å (146°), all opposed.", "This is the lowest state found from nine collinear starts. The list's distances and energies, per Gd, are from rougher runs with fewer k-points, on the structure relaxed from parallel spins. With the full k-points, and relaxed only where that promised a gain, this state lies 2.1 meV per Gd below parallel spins. Relaxing this order promised next to no gain, so its structure is the one to which the parallel start relaxed. The list leaves out further states, from −0.9 up."]}}